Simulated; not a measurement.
{"film": "amorphous InGaZnO₄", "defect": "an oxygen vacancy", "series": "Oxygen vacancies in amorphous InGaZnO₄, from site to site", "method": "Plane-wave PAW DFT in our DFT code, at the one k-point (¼, ¼, ¼) and at the film's own fixed lattice. r²SCAN found the structures, with the middle of a smooth cutoff at 330 eV in the searches and then at 540 eV. HSE06, DD-PBE0 and HISS are single points at those structures, at 510 eV. DD-PBE0 has 1/ε∞ = 0.276 of exact exchange, by the film's calculated ε∞, and HISS is a double range-separated hybrid. An even number of electrons was relaxed without spin, and then tested for a lower magnetic state in r²SCAN, but in the hybrids only at saddles with a narrow gap. \"HSE06, relaxed\" is no single point, but has each structure converged again in HSE06. At each charge DFT relaxed starting structures about the site, and for a full shell that stayed there a learned potential proposed more. The lowest form at the site was taken, which needn't be the lowest in the cell. Where hops were searched, it then settled, step by step, into any lower minimum that it reaches with its electrons kept, either over less than 0.2 eV or, if that minimum is no hop away, by a way no higher than its lowest hop. Values are for the settled form unless they say otherwise. A vacancy lies at that O site of the perfect film which is left over when all O are matched to those by the least movement, so it can move while trapped electrons stay on some of the same metals. An ionised one often settles at another site, and its main level then includes that move. Annealing, which wasn't done, would let an ionised one find lower sites and the glass close up further about it, and so raise its levels. A hop moves an O or H by over 1.5 Å to another site, or changes what an H is bonded to. It keeps any trapped electrons at every minimum and saddle on its way, and in r²SCAN has a barrier back of at least 0.15 eV. Its barrier is r²SCAN's highest saddle over the start, with no zero-point energy or correction for images. Where it has several, those within 0.1 eV of that one were tested too, and some lower ones, as where its prefactor is large. Its rate adds the waiting time over any of them that lengthens the wait by a quarter or more in some method. An untested one may still be the slowest. A rate is along that one way, and counts no time in any minimum but the start. A hop's end may fall further. A single hop may be undone, so these aren't the activation energies of diffusion. Climbing-image nudged elastic bands (NEBs) ran towards the likeliest neighbouring minima. A saddle was sought at each hump, and any that converged was relaxed down both sides, until saddles, or NEBs with no hump, joined the two ends, or a few rounds had run. The lowest hops found are given, with each sort of end in turn. Rates are from harmonic transition-state theory with quantum modes and no thermal expansion, times Skodje and Truhlar's tunnelling factor for a parabolic barrier. A prefactor is one saddle's rate divided by exp(−barrier/kT), so it includes the zero-point energy, which the barrier leaves out. Every method's rate has r²SCAN's prefactor, in which any other mode within 15 cm⁻¹ of zero counts as 15. The modes are the whole cell's, at the lower cutoff. Structures and charges are r²SCAN's. In, Ga and Zn count as bonded to O within 2.65, 2.35 and 2.5 Å, and to H within 2.45, 2.2 and 2.25. A bond to O is broken or made if it passes that by 0.15 Å on both sides. Coordinates are in Å from the O, the vacant site, the H or the middle of two H.", "film's_making": "The film is modelled by 8 cubic, periodic and stoichiometric cells of 168 atoms, with no surface and no hydrogen of their own. A learned potential cooled each from a melt, at 10 K/ps from 1,900 to 700 K, at no pressure. r²SCAN relaxed the cells to zero pressure, though a cube keeps a shear stress of about 1 GPa, and aged them: it put a vacancy (neutral, and +2) or a proton at each O, or a hydride beside each metal atom, relaxed, undid that and relaxed again, and kept any form that was over 0.04 eV lower with no O–O or metal–metal bond. A wider search can still find lower ones. A sputtered or ALD film isn't made so, and its structure may differ.", "known_errors": "At 34 sites r²SCAN's search was repeated with twice the effort and another seed. Of their 50 lowest barriers, 37 stayed within 0.05 eV. The rest moved by a median of 24%, and three several-fold, mostly as the defect began in another form. At the full cutoff and with opposite finite differences, 12 hops' r²SCAN prefactors moved by 0.08 of a decade (root mean square; 20%), but the harmonic approximation itself wasn't tested. Converged again in cells eight times as large, in r²SCAN at the lower cutoff, 61 barriers moved by 0.10 eV (root mean square; 12% of their mean), and most where the defect rearranges the film widely. Nine more had saddles whose filled level lay over r²SCAN's conduction edge or within 0.3 eV of it, and at least four of those ionised. Even with their electrons kept at the defect, the nine fell by 25% on average (17% in HSE06 at those structures), and two by over 75%. At the same structures, 31 r²SCAN barriers differed in VASP by 0.05 eV (root mean square; 6%). Against the RPA at the same structures, 36 barriers of defects with H were on average 12% lower in r²SCAN, and 7 to 8% in HSE06 and DD-PBE0, while HISS's scattered by 12%. For 24 of bare vacancies, the root mean square difference was 5% in HSE06 and DD-PBE0, 10% in r²SCAN and 14% in HISS. ", "lab_check": "We found no measured barrier or rate that is known to be this defect's, so these values are unchecked. Models of films' anneals and transistors' drift that were built on like calculations have missed their tests against measurements.", "cell": {"atoms": "In24 Ga24 Zn24 O96", "side_Å": 12.85, "film's_density_g/cm³": 5.84}, "site": "cell 7, site 124 (InGaZn2), an O that was chosen at random, apart from its cell's others", "charges": [{"charge": "+2", "start": {"vacant_O_site_in_the_perfect_film,_which_isn't_the_chosen_one": {"its_metals_(and_how_many_O_each_has)": "Ga at 1.88 Å (5 O), Zn at 1.93 Å (5 O), In at 2.13 Å (6 O)", "Bader_charge_e": -1.3, "electron's_potential_energy_over_the_mean_at_O_eV": 0.88}}, "search": "24 relaxations at neighbouring places, 39 NEBs and 50 saddles", "hops": [{"hop": "the vacancy moves", "saddles_on_the_way": 2, "film's_change": {"furthest_move": "O by 1.73 Å", "move_over_0.5_Å": "9 O, 2 Zn and 1 In", "bonds_broken": "3 In–O, 1 Ga–O and 3 Zn–O", "bonds_made": "4 In–O, 1 Ga–O and 4 Zn–O"}, "saddle": {"its_unstable_mode_moves_most": "O", "moving_O's_metals": "Zn at 1.86 Å (5 O), In at 2.06 Å (5 O)", "atoms_within_3.5_Å_of_the_moving_O_xyz": "O 0.00 0.00 0.00; Zn -0.31 -1.83 0.15; In 1.75 0.93 0.56; Ga -0.84 0.10 -2.29; Zn -1.41 2.32 -0.05; O -2.03 -1.12 -1.51; Zn -1.00 0.04 2.59; O 0.58 2.74 -0.12; O -2.29 1.12 1.19; O 0.91 0.60 -2.65; O -1.21 -1.95 2.06; Zn -3.11 -0.16 -0.15; O -1.46 1.88 -2.05; O 2.40 -0.41 2.04; Zn 2.30 -0.53 -2.16; O 1.54 -2.83 0.60", "imaginary_wavenumber_cm⁻¹": 133}, "end": {"metals_about_the_emptied_site": "InZn3"}, "end_over_the_start_eV": {"r²SCAN": 0.21, "HSE06": 0.2, "DD-PBE0": 0.19, "HISS": 0.13, "HSE06, relaxed": 0.18}, "barrier_eV": {"r²SCAN": 0.51, "HSE06": 0.46, "DD-PBE0": 0.44, "HISS": 0.34, "HSE06, relaxed": 0.45}, "barrier's_range_across_methods": {"eV": 0.17, "percent_of_their_mean": 40}, "zero-point_change_eV": 0.04, "rates": {"100 °C": {"prefactor_THz": 1.0, "log10_of_the_rate_per_second": {"r²SCAN": 5.1, "HSE06": 5.9, "DD-PBE0": 6.1, "HISS": 7.4, "HSE06, relaxed": 6.0}, "range_in_decades": 2.4}, "250 °C": {"prefactor_THz": 1.3, "log10_of_the_rate_per_second": {"r²SCAN": 7.2, "HSE06": 7.7, "DD-PBE0": 7.9, "HISS": 8.9, "HSE06, relaxed": 7.8}, "range_in_decades": 1.7}, "400 °C": {"prefactor_THz": 1.4, "log10_of_the_rate_per_second": {"r²SCAN": 8.3, "HSE06": 8.7, "DD-PBE0": 8.9, "HISS": 9.6, "HSE06, relaxed": 8.8}, "range_in_decades": 1.3}}}, {"hop": "the vacancy moves", "saddles_on_the_way": 1, "film's_change": {"furthest_move": "O by 1.93 Å", "move_over_0.5_Å": "7 O, 2 Zn and 2 In", "bonds_broken": "4 In–O, 1 Ga–O and 2 Zn–O", "bonds_made": "4 In–O, 2 Ga–O and 3 Zn–O"}, "saddle": {"its_unstable_mode_moves_most": "O", "moving_O's_metals": "Zn at 1.88 Å (4 O), Zn at 1.93 Å (4 O), Zn at 2.10 Å (5 O)", "atoms_within_3.5_Å_of_the_moving_O_xyz": "O 0.00 0.00 0.00; Zn -0.89 -1.55 -0.59; Zn 1.46 1.21 -0.34; Zn -0.89 0.11 1.90; Ga -1.50 1.87 -0.49; O -1.48 -1.67 1.36; O 0.20 2.62 -0.64; In 1.95 -1.72 0.97; O 2.77 -0.35 -0.32; O -2.72 0.78 0.43; O 0.85 -1.01 2.64; O -2.29 -1.12 -2.08; O -0.76 1.83 2.72; O -1.93 1.76 -2.30", "imaginary_wavenumber_cm⁻¹": 152}, "end": {"metals_about_the_emptied_site": "InGaZn2"}, "end_over_the_start_eV": {"r²SCAN": 1.28, "HSE06": 1.29, "DD-PBE0": 1.29, "HISS": 1.29, "HSE06, relaxed": 1.25}, "barrier_eV": {"r²SCAN": 1.47, "HSE06": 1.47, "DD-PBE0": 1.47, "HISS": 1.46, "HSE06, relaxed": 1.46}, "barrier's_range_across_methods": {"eV": 0.01, "percent_of_their_mean": 1}, "zero-point_change_eV": 0.03, "rates": {"100 °C": {"prefactor_THz": 5.1, "log10_of_the_rate_per_second": {"r²SCAN": -7.1, "HSE06": -7.2, "DD-PBE0": -7.2, "HISS": -7.0, "HSE06, relaxed": -7.0}, "range_in_decades": 0.2}, "250 °C": {"prefactor_THz": 6.2, "log10_of_the_rate_per_second": {"r²SCAN": -1.4, "HSE06": -1.4, "DD-PBE0": -1.4, "HISS": -1.3, "HSE06, relaxed": -1.2}, "range_in_decades": 0.1}, "400 °C": {"prefactor_THz": 6.8, "log10_of_the_rate_per_second": {"r²SCAN": 1.8, "HSE06": 1.8, "DD-PBE0": 1.8, "HISS": 1.9, "HSE06, relaxed": 1.9}, "range_in_decades": 0.1}}}, {"hop": "the vacancy moves", "saddles_on_the_way": 3, "at_the_highest": "a rearrangement on the way", "film's_change": {"furthest_move": "O by 2.76 Å", "move_over_0.5_Å": "8 O, 2 Zn and 1 In", "bonds_broken": "6 In–O and 3 Zn–O", "bonds_made": "5 In–O, 1 Ga–O and 3 Zn–O"}, "saddle": {"its_unstable_mode_moves_most": "O", "moving_O's_metals": "Zn at 1.87 Å (5 O), Zn at 1.88 Å (4 O), In at 2.07 Å (5 O)", "atoms_within_3.5_Å_of_the_moving_O_xyz": "O 0.00 0.00 0.00; Zn 0.61 1.70 -0.47; Zn -1.39 -1.27 -0.05; In 1.32 -0.83 1.36; O -0.39 -2.02 1.56; O 2.59 0.25 -0.06; O 0.83 1.15 -2.50; O -2.86 -0.13 0.39; O -1.14 2.53 -0.88; Ga 1.23 -0.64 -2.61; O -0.38 -1.65 -2.65; In -2.21 0.27 2.53; O 1.80 2.78 0.72", "imaginary_wavenumber_cm⁻¹": 145}, "end": {"metals_about_the_emptied_site": "In2Zn2"}, "end_over_the_start_eV": {"r²SCAN": 1.19, "HSE06": 1.18, "DD-PBE0": 1.17, "HISS": 1.1, "HSE06, relaxed": 1.16}, "barrier_eV": {"r²SCAN": 1.5, "HSE06": 1.46, "DD-PBE0": 1.43, "HISS": 1.29, "HSE06, relaxed": 1.44}, "barrier's_range_across_methods": {"eV": 0.21, "percent_of_their_mean": 15}, "zero-point_change_eV": 0.08, "rates": {"100 °C": {"prefactor_THz": 0.12, "log10_of_the_rate_per_second": {"r²SCAN": -9.2, "HSE06": -8.6, "DD-PBE0": -8.2, "HISS": -6.4, "HSE06, relaxed": -8.4}, "range_in_decades": 2.8}, "250 °C": {"prefactor_THz": 0.18, "log10_of_the_rate_per_second": {"r²SCAN": -3.2, "HSE06": -2.8, "DD-PBE0": -2.5, "HISS": -1.2, "HSE06, relaxed": -2.7}, "range_in_decades": 2.0}, "400 °C": {"prefactor_THz": 0.21, "log10_of_the_rate_per_second": {"r²SCAN": 0.1, "HSE06": 0.4, "DD-PBE0": 0.6, "HISS": 1.7, "HSE06, relaxed": 0.5}, "range_in_decades": 1.6}}}]}, {"charge": "0", "start": {"vacant_O_site_in_the_perfect_film": {"its_metals_(and_how_many_O_each_has)": "Ga at 1.87 Å (4 O), Zn at 1.96 Å (4 O), In at 2.22 Å (6 O), Zn at 2.38 Å (6 O)", "Bader_charge_e": -1.3, "electron's_potential_energy_over_the_mean_at_O_eV": 0.14}, "trapped_electrons": {"of_the_highest_filled_level": "Ga with 3 O has 18% (and gains 0.69 e), Zn with 3 O has 15% (and gains 0.35 e), In with 5 O has 6% (and gains 0.16 e)", "closest_of_those_metals": "Ga–Zn at 2.66 Å, against 3.20 in the perfect film"}}, "search": "15 relaxations at neighbouring places, 11 NEBs and 16 saddles", "ionising": "It can give electrons to the conduction band. In r²SCAN the lowest such way found has its top 0.36 eV over the start. That is only an upper bound, and has no rate, since the band lies well over its true edge at this k-point.", "hops": "None with a converged saddle and its electrons trapped all the way was found within about 3.5 eV, which doesn't show that there is none."}], "note_on_the_runs": "A run of rough relaxations has up to four, with the time of all and the steps of the longest.", "run_times": ["rough r²SCAN relaxations of a search, in our DFT code, 11 runs (167 atoms): 176 to 503 s each on 8 vCPUs (AMD EPYC).", "rough r²SCAN bands, with their saddles and descents, in our DFT code, 50 runs (167 atoms): 145 to 1,736 s each on 8 vCPUs (AMD EPYC).", "r²SCAN saddle search and single point, in our DFT code, 4 runs (167 atoms): 216 to 626 s each on 8 vCPUs (AMD EPYC).", "single points in HSE06, DD-PBE0, HISS, with the search for lower states, in our DFT code, 6 runs (167 atoms): 40 to 76 s each on one H200.", "HSE06 saddle search and single point, in our DFT code, 3 runs (167 atoms): 30 to 37 s each on one H200.", "r²SCAN relaxation and single point, in our DFT code, 3 runs (167 atoms): 172 to 302 s each on 8 vCPUs (AMD EPYC, Intel Xeon).", "HSE06 relaxation and single point, in our DFT code, 3 runs (167 atoms): 20 to 42 s each on one H200.", "the whole cell's rough r²SCAN force constants, by finite differences, in our DFT code, 4 runs (167 atoms): 172 to 398 s each on one H200.", "the whole cell's rough r²SCAN force constants, by finite differences, in our DFT code (167 atoms): 170 s on one H100.", "single points in r²SCAN, HSE06, DD-PBE0, HISS, with the search for lower states, in our DFT code, 2 runs (167 atoms): 49 to 61 s each on one H100."]}